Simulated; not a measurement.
{"formula": "Sr3CaPtO6", "space_group": "R-3c", "property": "effective masses", "method": {"name": "r²SCAN without spin–orbit coupling or phonons, as the bare bands' conductivity masses, averaged over each edge's carriers at 300 K", "program": "The DFT code and BoltzTraP2 26.3.1"}, "notes": ["A carrier's mass is the harmonic mean over directions.", "The distance to the next band is the least at one k-point, among the states within 0.1 eV of the edge.", "Coordinates of k are in the reciprocal axes of the conventional cell.", "The remaining notes are on the crystal's structure and ground state.", "In our tests on compounds of Rh, Ir, Pd, Pt or Au with oxygen or a halogen, the gap in r²SCAN was typically 30 to 50% narrower than HSE06's, which may itself be too wide."], "caution": "Some of these results are doubtful; see the notes after them.", "structure": {"cell": {"a": 9.733, "c": 11.504}, "sites": [["Sr", "18e", 0.3652, 0, 0.25], ["Ca", "6a", 0, 0, 0.25], ["Pt", "6b", 0, 0, 0], ["O", "36f", 0.0242, 0.1802, 0.3938]], "relaxed_in": "r²SCAN", "starting_structure": "a guess, made by putting other elements into another crystal's structure, and relaxing or resizing it with learned potentials"}, "values": {"electron_mass_mₑ": 4.3, "electron_masses_by_direction_mₑ": {"in the ab plane": 4.7, "along c": 3.8}, "electron_density_of_states_mass_mₑ": 13, "effective_density_of_conduction_states_at_300_K_per_cm3": 1.2e+21, "conduction_bottom_at": "near k = (0.31, 0, 0.57)", "distance_to_the_next_conduction_band_eV": 0.0, "hole_mass_mₑ": 2.1, "hole_masses_by_direction_mₑ": {"in the ab plane": 2.8, "along c": 1.4}, "hole_density_of_states_mass_mₑ": 2.1, "effective_density_of_valence_states_at_300_K_per_cm3": 7.5e+19, "valence_top_at": "Γ", "distance_to_the_next_valence_band_eV": 0.18}, "ground_state": {"method": "r²SCAN", "program": "dft", "energy_above_hull_meV_per_atom": 0, "magnetic_order": "none"}, "notes_on_the_results": {"notes": ["The conduction band comes within 0.02 eV of its bottom at Γ too."], "on_the_method": {"known_error": "We have no test on bands as narrow as its electrons', whose masses depend strongly on the functional, and whose real carriers often hop as small polarons."}}, "run_times": {"this_property": ["r²SCAN single point with band energies, 2 runs (22 atoms, 32 k-points): 13 s (bands at 1 k-point) and 21 s (bands at 28 k-points) on 4 vCPUs (AMD EPYC).", "r²SCAN single point with band energies, 4 runs (22 atoms, 32 k-points): from 22 s (bands at 172 k-points) to 35 s (bands at 320 k-points) on 16 vCPUs (AMD EPYC), summing to 1.8 min.", "BoltzTraP2, band interpolation and Boltzmann transport (22 atoms, 10 bands, 424 irreducible k-points): 5 s on 4 vCPUs (AMD EPYC).", "Together these used 31 vCPU-minutes."]}}